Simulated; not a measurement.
{"material": "P4/nmm ZrSiS(001) on C2/c Y₂MoO₆(100)", "family": "metals on semiconductors and insulators", "design": {"substrate": "Y2MoO6", "film": "ZrSiS", "fit": 1}, "method": "One abrupt interface between two stoichiometric slabs in vacuum, at 0 K, with the film strained to the substrate. Indices are on the axes of each space group's standard setting. Each crystal was relaxed beforehand in r²SCAN+rVV10 in VASP. The learned potential PET-MAD ranked its faces and endings, and with D3 chose the arrangement, and but for magnetic metals and some other magnets set the film's thinning and inner displacements and each slab's far face, which DFT holds as they are. r²SCAN+rVV10 in our DFT code (PAW, 480 eV, dipole correction) relaxed up to 6 Å on each side of the interface, and the same atoms of each slab alone, for up to three pairs of endings. The values are those of the pair with the highest work of separation less the cost of its two cuts, which is the potential's less what the bare slabs gain in DFT. Band edges are those of the unstrained bulk crystals in HSE06, plus any spin–orbit shift from r²SCAN in VASP, lined up by the atoms' potentials in each slab's middle, and followed to the interface along any field there.", "check_against_measurements": {"summary": "The barriers were compared with published measurements on 249 pairs, whatever face was measured and with a pair's two barriers related by its measured gap, and were 0.45 eV off for electrons and 0.53 for holes (root mean square), with the largest misses on wide gaps. Their differences between two substrates under one metal beat predicting none, though for electrons only narrowly without the gaps of over 5 eV, but those between two metals on one substrate didn't: they were 0.44 eV off against 0.38, though 70% of those measured at 0.2 eV or more had the right sign. The works were compared with those of 62 pairs, mostly from liquid drops on ceramics or glass and then raised by 28% (the median by which the solid metals' calculated surface energies exceed their liquids' measured surface tensions), and were 0.76 J/m² too high on average, most of all on nitrides, SiC and diamond, and their differences were worse than predicting none (1.04 against 0.54 J/m²). The dipole is unchecked. Where two metals' barriers were calculated to differ by 0.65 eV or more, the measured difference was typically a third of that, so a ranking of metals is the calculation's, and may not hold in real contacts. The 25 electron barriers that were calculated at 0.6 eV or less, with 1.5 eV or more for holes, were 0.5 eV too low on average. About a fifth of the library was added after this comparison: most of its magnets, ordered alloys and semimetals, every crystal of over 24 atoms, and those with Pr, Nd or a noble gas. Eleven electron barriers with those metals, seven of them Cr's, were then 0.77 eV off, or 0.43 without Cr on BN, which was 2.2 eV too low. Three more were stopped unfinished.", "properties": {"electron barrier": {"bar": "missed, with an error in a change of substrate of 0.63 eV, against a bar of 0.40 and 1.31 for predicting no change", "least_change_taken_as_resolved": "0.65 eV"}, "hole barrier": {"bar": "missed, with an error in a change of substrate of 0.80 eV, against a bar of 0.40 and 1.71 for predicting no change", "least_change_taken_as_resolved": "0.8 eV"}}, "failed": {"a barrier's change between two metals on one substrate": "an error of 0.44 eV, against a bar of 0.40 and 0.38 for predicting no change", "work of separation": "an error in a change of 1.04 J/m², against a bar of 0.45 and 0.54 for predicting no change"}}, "known_limit": "Against measurements of liquid metals on crystals with a gap, this method's works of separation did worse than predicting no change. They are those of ideal, clean faces, and can be many times the measured ones, above all on diamond, SiC and nitrides.", "warnings": ["Only those faces of Y₂MoO₆ that have small cells were tried, so it may have one of lower energy.", "Nothing tests how far the two crystals would react in time, or whether this interface could be grown. Other faces, endings or oxygen contents can give very different values."], "caution": "Some of these results are doubtful; see the notes after them.", "substrate": {"formula": "Y2MoO6", "space_group": "C2/c", "lattice_lengths_A": [16.307, 10.98, 5.335], "face": "(100)", "cells_in_the_ending": 1, "outer_planes_before_relaxing": "O₄, Y₂Mo₂ at 1.1 Å, O₄ at 2.1 Å, O₄ at 2.5 Å", "on_the_relaxed_bare_face": "each element's outermost atom lies at a depth of 0.0 Å for O, 1.1 Å for Mo and 1.3 Å for Y", "hse06_gap_eV": 3.33, "r2scan_rvv10_gap_without_spin_orbit_coupling_eV": 2.3, "spin_orbit_coupling_included": true, "bare_ionisation_energy_eV": 6.96, "bare_electron_affinity_eV": 3.63}, "film": {"formula": "ZrSiS", "space_group": "P4/nmm", "lattice_lengths_A": [3.544, 3.544, 8.116], "face": "(001)", "cells_in_the_ending": 1, "outer_planes_before_relaxing": "S, Zr at 0.9 Å", "on_the_relaxed_bare_face": "each element's outermost atom lies at a depth of 0.0 Å for S, 0.9 Å for Zr and 3.1 Å for Si", "note": "The lattice lengths are the unstrained crystal's, and the bare levels the strained film's.", "bare_work_function_eV": 4.72}, "fit": "9 cells of ZrSiS(001) on 2 of Y₂MoO₆(100), with [010] along [001], in 117.2 Å² and 324 atoms; the film is strained by +3.3% and +0.4% in the plane and −1.1% along its normal", "values": {"electron_barrier_eV": 0.45, "hole_barrier_eV": 2.88, "work_of_separation_J_per_m2": 0.6, "shortest_distance_across_A": 2.19, "interface_dipole_eV": 0.64}, "standard_errors": {}, "definitions": {"electron_barrier_eV": "The substrate's conduction edge less the Fermi level.", "hole_barrier_eV": "The Fermi level less the substrate's valence edge.", "work_of_separation_J_per_m2": "The energy to part the interface into two relaxed slabs, with the film still strained.", "shortest_distance_across_A": "The shortest distance between an atom of the substrate and one of the film.", "interface_dipole_eV": "How far joining raises the film's levels against the substrate's, from where a common vacuum level puts them."}, "search": ["the learned potential PET-MAD, with D3's dispersion, relaxed 32 placings, and has a work of separation of 0.67 J/m² for this one", "Y₂MoO₆ ends, before relaxing and in one cell of its face, in O₄, Y₂Mo₂ at 1.1 Å, O₄ at 2.1 Å, O₄ at 2.5 Å", "ZrSiS ends, before relaxing and in one cell of its face, in S, Zr at 0.9 Å"], "other_endings": [], "bonding": "shortest distance across 2.19 Å (Zr–O, the film's atom first); contacts within 1.17 times their covalent radii and 0.7 Å of both atoms' shortest: Zr–O 4.3 per nm² at 2.19–2.32 Å, S–Y 4.3 per nm² at 2.80–3.25 Å, S–Mo 0.9 per nm² at 2.99 Å, Zr–Y 0.9 per nm² at 3.85 Å", "structure": {"cell_A": [[10.67, 0.0, 0.0], [0.0, 10.98, 0.0], [0.0, 0.0, 51.84]], "symbols": "O O O O Y Y Mo Mo O O O O O O O O Y Y Y Y O O O O O O O O Mo Mo Y Y O O O O O O O O Y Y Mo Mo O O O O O O O O Y Y Y Y O O O O O O O O Mo Mo Y Y O O O O O O O O Y Y Mo Mo O O O O O O O O Y Y Y Y O O O O O O O O Mo Mo Y Y O O O O O O O O Y Y Mo Mo O O O O O O O O Y Y Y Y O O O O O O O O Mo Mo Y Y O O O O O O O O Y Y Mo Mo O O O O O O O O Y Y Y Y O O O O O O O O Mo Mo Y Y O O O O O O O O Y Y Mo Mo O O O O O O O O Y Y Y Y O O O O O O O O Mo Mo Y Y O O O O S Zr Si Si Zr S S Zr Si Si Zr S S Zr Si Si Zr S S Zr Si Si Zr S S Zr Si Si Zr S S Zr Si Si Zr S S Zr Si Si Zr S S Zr Si Si Zr S S Zr Si Si Zr S S Zr Si Si Zr S S Zr Si Si Zr S S Zr Si Si Zr S S Zr Si Si Zr S S Zr Si Si Zr S S Zr Si Si Zr S S Zr Si Si Zr S S Zr Si Si Zr S S Zr Si Si Zr S", "substrate_atoms": 216, "positions_from_the_learned_potential_A": [[0.94, 5.98, 6.68], [3.6, 5.01, 6.68], [2.69, 8.1, 6.78], [0.02, 2.88, 6.78], [4.08, 9.48, 7.97], [1.41, 1.5, 7.97], [1.72, 6.98, 7.79], [4.39, 4.0, 7.8], [0.35, 7.93, 8.59], [3.02, 3.05, 8.59], [0.26, 10.81, 8.79], [2.93, 0.17, 8.8], [2.49, 5.89, 9.06], [5.16, 5.09, 9.06], [3.06, 8.44, 9.42], [0.4, 2.54, 9.42], [4.23, 1.21, 10.37], [1.56, 9.77, 10.37], [4.27, 6.88, 10.33], [1.6, 4.1, 10.33], [2.84, 2.59, 11.47], [0.17, 8.39, 11.47], [3.38, 5.15, 11.6], [0.71, 5.83, 11.6], [0.27, 0.19, 11.75], [2.94, 10.79, 11.75], [0.08, 3.07, 12.0], [2.74, 7.91, 12.0], [4.01, 3.94, 12.75], [1.34, 7.04, 12.75], [1.73, 1.27, 12.97], [4.4, 9.71, 12.97], [2.78, 3.24, 13.91], [0.12, 7.74, 13.91], [4.83, 4.93, 14.01], [2.16, 6.05, 14.01], [3.52, 0.56, 14.46], [0.85, 10.42, 14.46], [0.23, 2.25, 14.56], [2.89, 8.73, 14.56], [1.28, 4.22, 15.49], [3.95, 6.76, 15.49], [4.33, 1.55, 15.72], [1.67, 9.43, 15.72], [2.94, 2.42, 16.47], [0.27, 8.56, 16.47], [2.73, 5.29, 16.69], [0.07, 5.69, 16.69], [4.98, 0.34, 16.87], [2.31, 10.64, 16.87], [0.18, 2.9, 16.97], [2.85, 8.08, 16.97], [1.45, 6.67, 18.1], [4.12, 4.31, 18.1], [1.45, 1.48, 18.1], [4.12, 9.5, 18.1], [0.05, 8.08, 19.23], [2.72, 2.9, 19.23], [0.59, 10.64, 19.34], [3.26, 0.34, 19.34], [2.83, 5.69, 19.52], [0.16, 5.29, 19.52], [2.63, 8.56, 19.74], [5.3, 2.42, 19.74], [1.23, 9.43, 20.49], [3.9, 1.55, 20.49], [4.28, 6.76, 20.72], [1.61, 4.22, 20.72], [0.0, 8.73, 21.65], [2.67, 2.25, 21.65], [2.04, 10.42, 21.75], [4.71, 0.56, 21.75], [0.74, 6.05, 22.2], [3.4, 4.93, 22.2], [2.78, 7.74, 22.3], [0.11, 3.24, 22.3], [3.83, 9.71, 23.24], [1.17, 1.27, 23.24], [1.55, 7.04, 23.46], [4.22, 3.94, 23.46], [0.17, 7.92, 24.25], [2.83, 3.05, 24.19], [5.27, 10.75, 24.49], [2.59, 0.19, 24.52], [2.3, 5.81, 24.51], [4.94, 5.15, 24.57], [2.72, 8.4, 24.72], [0.05, 2.56, 24.73], [4.02, 1.16, 25.9], [1.31, 9.78, 25.92], [3.98, 6.95, 25.75], [1.37, 4.01, 25.73], [2.54, 2.55, 26.92], [5.33, 8.16, 27.12], [3.57, 4.96, 26.79], [0.74, 5.95, 26.66], [10.6, 0.07, 27.45], [2.62, 10.86, 27.46], [5.0, 2.74, 27.64], [2.58, 8.06, 27.36], [3.58, 3.87, 28.23], [1.3, 6.93, 28.1], [1.34, 1.42, 28.37], [4.02, 9.49, 28.37], [2.05, 3.48, 29.12], [5.09, 7.81, 29.62], [4.53, 4.24, 29.7], [2.48, 5.85, 28.74], [6.27, 5.98, 6.68], [8.94, 5.01, 6.68], [8.02, 8.1, 6.78], [5.35, 2.88, 6.78], [9.41, 9.48, 7.97], [6.74, 1.5, 7.97], [7.06, 6.98, 7.79], [9.72, 4.0, 7.8], [5.69, 7.93, 8.59], [8.35, 3.05, 8.59], [5.59, 10.81, 8.79], [8.26, 0.17, 8.8], [7.83, 5.89, 9.06], [10.49, 5.09, 9.06], [8.4, 8.44, 9.42], [5.73, 2.54, 9.42], [9.56, 1.21, 10.37], [6.9, 9.77, 10.37], [9.6, 6.88, 10.33], [6.93, 4.1, 10.33], [8.17, 2.59, 11.47], [5.5, 8.39, 11.47], [8.71, 5.15, 11.6], [6.04, 5.83, 11.6], [5.61, 0.19, 11.75], [8.28, 10.79, 11.75], [5.41, 3.07, 12.0], [8.08, 7.91, 12.0], [9.35, 3.94, 12.75], [6.68, 7.04, 12.75], [7.06, 1.27, 12.97], [9.73, 9.71, 12.97], [8.12, 3.24, 13.91], [5.45, 7.74, 13.91], [10.16, 4.93, 14.01], [7.49, 6.05, 14.01], [8.85, 0.56, 14.46], [6.19, 10.42, 14.46], [5.56, 2.25, 14.56], [8.23, 8.73, 14.56], [6.62, 4.22, 15.49], [9.28, 6.76, 15.49], [9.67, 1.55, 15.72], [7.0, 9.43, 15.72], [8.27, 2.42, 16.47], [5.6, 8.56, 16.47], [8.07, 5.29, 16.69], [5.4, 5.69, 16.69], [10.31, 0.34, 16.87], [7.64, 10.64, 16.87], [5.52, 2.9, 16.97], [8.18, 8.08, 16.97], [6.78, 6.67, 18.1], [9.45, 4.31, 18.1], [6.78, 1.48, 18.1], [9.45, 9.5, 18.1], [5.38, 8.08, 19.23], [8.05, 2.9, 19.23], [5.92, 10.64, 19.34], [8.59, 0.34, 19.34], [8.17, 5.69, 19.52], [5.5, 5.29, 19.52], [7.96, 8.56, 19.74], [10.63, 2.42, 19.74], [6.56, 9.43, 20.49], [9.23, 1.55, 20.49], [9.62, 6.76, 20.72], [6.95, 4.22, 20.72], [5.34, 8.73, 21.65], [8.0, 2.25, 21.65], [7.38, 10.42, 21.75], [10.05, 0.56, 21.75], [6.07, 6.05, 22.2], [8.74, 4.93, 22.2], [8.11, 7.74, 22.3], [5.45, 3.24, 22.3], [9.17, 9.71, 23.24], [6.5, 1.27, 23.24], [6.89, 7.04, 23.46], [9.56, 3.94, 23.46], [5.5, 7.92, 24.27], [8.16, 3.11, 24.29], [10.59, 10.77, 24.53], [7.92, 0.21, 24.53], [7.51, 5.85, 24.63], [10.25, 5.16, 24.53], [8.09, 8.41, 24.67], [5.41, 2.57, 24.78], [9.32, 1.2, 25.93], [6.69, 9.72, 25.84], [9.37, 6.95, 25.78], [6.63, 4.02, 25.93], [7.86, 2.64, 27.15], [10.58, 8.28, 27.11], [8.55, 5.12, 26.86], [6.21, 5.67, 27.82], [5.3, 10.94, 27.39], [7.95, 10.8, 27.44], [10.5, 2.93, 27.46], [7.81, 7.97, 27.26], [9.28, 4.12, 28.15], [6.52, 7.26, 28.46], [6.65, 1.34, 28.35], [9.29, 9.39, 28.37], [8.27, 3.89, 29.62], [0.8, 7.76, 29.66], [10.37, 5.33, 28.76], [7.95, 7.74, 29.67], [4.7, 7.74, 45.16], [6.48, 9.57, 44.24], [4.7, 9.56, 42.08], [6.48, 7.74, 42.1], [4.7, 7.73, 39.94], [6.48, 9.56, 39.08], [4.7, 7.73, 37.12], [6.48, 9.56, 36.26], [4.71, 9.55, 34.1], [6.48, 7.74, 34.06], [4.75, 7.74, 31.81], [6.5, 9.89, 30.92], [8.26, 7.74, 45.16], [10.04, 9.57, 44.24], [8.26, 9.56, 42.08], [10.04, 7.74, 42.1], [8.26, 7.73, 39.94], [10.04, 9.56, 39.08], [8.26, 7.73, 37.12], [10.04, 9.56, 36.26], [8.25, 9.57, 34.09], [10.02, 7.74, 34.09], [8.22, 7.74, 31.8], [9.98, 9.74, 31.06], [1.15, 7.74, 45.16], [2.92, 9.57, 44.24], [1.14, 9.56, 42.08], [2.92, 7.74, 42.1], [1.15, 7.73, 39.94], [2.92, 9.56, 39.08], [1.15, 7.73, 37.12], [2.92, 9.56, 36.26], [1.14, 9.55, 34.11], [2.92, 7.74, 34.08], [1.08, 7.73, 31.84], [2.93, 9.66, 30.98], [4.7, 4.08, 45.16], [6.48, 5.91, 44.24], [4.7, 5.9, 42.08], [6.48, 4.08, 42.1], [4.7, 4.07, 39.94], [6.48, 5.9, 39.08], [4.7, 4.07, 37.12], [6.48, 5.9, 36.26], [4.71, 5.91, 34.09], [6.48, 4.08, 34.08], [4.66, 4.1, 31.84], [6.49, 5.84, 31.08], [8.26, 4.08, 45.16], [10.04, 5.91, 44.24], [8.26, 5.9, 42.08], [10.04, 4.08, 42.1], [8.26, 4.07, 39.94], [10.04, 5.9, 39.08], [8.26, 4.07, 37.12], [10.04, 5.9, 36.26], [8.25, 5.9, 34.09], [10.04, 4.06, 34.1], [8.28, 4.05, 31.84], [10.03, 5.85, 31.3], [1.15, 4.08, 45.16], [2.92, 5.91, 44.24], [1.14, 5.9, 42.08], [2.92, 4.08, 42.1], [1.15, 4.07, 39.94], [2.92, 5.9, 39.08], [1.15, 4.07, 37.12], [2.92, 5.9, 36.26], [1.14, 5.91, 34.11], [2.93, 4.06, 34.11], [1.18, 4.05, 31.97], [2.88, 5.95, 31.31], [4.7, 0.42, 45.16], [6.48, 2.25, 44.24], [4.7, 2.24, 42.08], [6.48, 0.42, 42.1], [4.7, 0.41, 39.94], [6.48, 2.24, 39.08], [4.7, 0.41, 37.12], [6.48, 2.24, 36.26], [4.7, 2.25, 34.12], [6.48, 0.42, 34.15], [4.7, 0.41, 32.04], [6.44, 2.14, 31.04], [8.26, 0.42, 45.16], [10.04, 2.25, 44.24], [8.26, 2.24, 42.08], [10.04, 0.42, 42.1], [8.26, 0.41, 39.94], [10.04, 2.24, 39.08], [8.26, 0.41, 37.12], [10.04, 2.24, 36.26], [8.26, 2.27, 34.11], [10.04, 0.42, 34.15], [8.27, 0.47, 32.03], [10.18, 2.13, 30.95], [1.15, 0.42, 45.16], [2.92, 2.25, 44.24], [1.14, 2.24, 42.08], [2.92, 0.42, 42.1], [1.15, 0.41, 39.94], [2.92, 2.24, 39.08], [1.15, 0.41, 37.12], [2.92, 2.24, 36.26], [1.15, 2.24, 34.13], [2.93, 0.4, 34.16], [1.16, 0.41, 32.05], [2.93, 2.04, 31.13]], "relaxed_positions_A": [[0.94, 5.98, 6.68], [3.6, 5.01, 6.68], [2.69, 8.1, 6.78], [0.02, 2.88, 6.78], [4.08, 9.48, 7.97], [1.41, 1.5, 7.97], [1.72, 6.98, 7.79], [4.39, 4.0, 7.8], [0.35, 7.93, 8.59], [3.02, 3.05, 8.59], [0.26, 10.81, 8.79], [2.93, 0.17, 8.8], [2.49, 5.89, 9.06], [5.16, 5.09, 9.06], [3.06, 8.44, 9.42], [0.4, 2.54, 9.42], [4.23, 1.21, 10.37], [1.56, 9.77, 10.37], [4.27, 6.88, 10.33], [1.6, 4.1, 10.33], [2.84, 2.59, 11.47], [0.17, 8.39, 11.47], [3.38, 5.15, 11.6], [0.71, 5.83, 11.6], [0.27, 0.19, 11.75], [2.94, 10.79, 11.75], [0.08, 3.07, 12.0], [2.74, 7.91, 12.0], [4.01, 3.94, 12.75], [1.34, 7.04, 12.75], [1.73, 1.27, 12.97], [4.4, 9.71, 12.97], [2.78, 3.24, 13.91], [0.12, 7.74, 13.91], [4.83, 4.93, 14.01], [2.16, 6.05, 14.01], [3.52, 0.56, 14.46], [0.85, 10.42, 14.46], [0.23, 2.25, 14.56], [2.89, 8.73, 14.56], [1.28, 4.22, 15.49], [3.95, 6.76, 15.49], [4.33, 1.55, 15.72], [1.67, 9.43, 15.72], [2.94, 2.42, 16.47], [0.27, 8.56, 16.47], [2.73, 5.29, 16.69], [0.07, 5.69, 16.69], [4.98, 0.34, 16.87], [2.31, 10.64, 16.87], [0.18, 2.9, 16.97], [2.85, 8.08, 16.97], [1.45, 6.67, 18.1], [4.12, 4.31, 18.1], [1.45, 1.48, 18.1], [4.12, 9.5, 18.1], [0.05, 8.08, 19.23], [2.72, 2.9, 19.23], [0.59, 10.64, 19.34], [3.26, 0.34, 19.34], [2.83, 5.69, 19.52], [0.16, 5.29, 19.52], [2.63, 8.56, 19.74], [5.3, 2.42, 19.74], [1.23, 9.43, 20.49], [3.9, 1.55, 20.49], [4.28, 6.76, 20.72], [1.61, 4.22, 20.72], [0.0, 8.73, 21.65], [2.67, 2.25, 21.65], [2.04, 10.42, 21.75], [4.71, 0.56, 21.75], [0.74, 6.05, 22.2], [3.4, 4.93, 22.2], [2.78, 7.74, 22.3], [0.11, 3.24, 22.3], [3.83, 9.71, 23.24], [1.17, 1.27, 23.24], [1.55, 7.04, 23.46], [4.22, 3.94, 23.46], [0.17, 7.93, 24.23], [2.82, 3.05, 24.19], [5.29, 10.76, 24.47], [2.6, 0.19, 24.49], [2.29, 5.81, 24.5], [4.94, 5.16, 24.55], [2.72, 8.4, 24.71], [0.04, 2.57, 24.71], [4.03, 1.16, 25.9], [1.31, 9.79, 25.92], [3.98, 6.97, 25.77], [1.36, 4.01, 25.75], [2.54, 2.54, 26.9], [5.33, 8.18, 27.09], [3.58, 4.96, 26.75], [0.74, 5.97, 26.63], [10.62, 0.06, 27.42], [2.64, 10.88, 27.43], [5.02, 2.76, 27.58], [2.57, 8.1, 27.34], [3.59, 3.88, 28.22], [1.31, 6.96, 28.09], [1.35, 1.42, 28.37], [4.04, 9.51, 28.37], [2.05, 3.52, 29.06], [5.11, 7.81, 29.55], [4.53, 4.23, 29.68], [2.5, 5.88, 28.7], [6.27, 5.98, 6.68], [8.94, 5.01, 6.68], [8.02, 8.1, 6.78], [5.35, 2.88, 6.78], [9.41, 9.48, 7.97], [6.74, 1.5, 7.97], [7.06, 6.98, 7.79], [9.72, 4.0, 7.8], [5.69, 7.93, 8.59], [8.35, 3.05, 8.59], [5.59, 10.81, 8.79], [8.26, 0.17, 8.8], [7.83, 5.89, 9.06], [10.49, 5.09, 9.06], [8.4, 8.44, 9.42], [5.73, 2.54, 9.42], [9.56, 1.21, 10.37], [6.9, 9.77, 10.37], [9.6, 6.88, 10.33], [6.93, 4.1, 10.33], [8.17, 2.59, 11.47], [5.5, 8.39, 11.47], [8.71, 5.15, 11.6], [6.04, 5.83, 11.6], [5.61, 0.19, 11.75], [8.28, 10.79, 11.75], [5.41, 3.07, 12.0], [8.08, 7.91, 12.0], [9.35, 3.94, 12.75], [6.68, 7.04, 12.75], [7.06, 1.27, 12.97], [9.73, 9.71, 12.97], [8.12, 3.24, 13.91], [5.45, 7.74, 13.91], [10.16, 4.93, 14.01], [7.49, 6.05, 14.01], [8.85, 0.56, 14.46], [6.19, 10.42, 14.46], [5.56, 2.25, 14.56], [8.23, 8.73, 14.56], [6.62, 4.22, 15.49], [9.28, 6.76, 15.49], [9.67, 1.55, 15.72], [7.0, 9.43, 15.72], [8.27, 2.42, 16.47], [5.6, 8.56, 16.47], [8.07, 5.29, 16.69], [5.4, 5.69, 16.69], [10.31, 0.34, 16.87], [7.64, 10.64, 16.87], [5.52, 2.9, 16.97], [8.18, 8.08, 16.97], [6.78, 6.67, 18.1], [9.45, 4.31, 18.1], [6.78, 1.48, 18.1], [9.45, 9.5, 18.1], [5.38, 8.08, 19.23], [8.05, 2.9, 19.23], [5.92, 10.64, 19.34], [8.59, 0.34, 19.34], [8.17, 5.69, 19.52], [5.5, 5.29, 19.52], [7.96, 8.56, 19.74], [10.63, 2.42, 19.74], [6.56, 9.43, 20.49], [9.23, 1.55, 20.49], [9.62, 6.76, 20.72], [6.95, 4.22, 20.72], [5.34, 8.73, 21.65], [8.0, 2.25, 21.65], [7.38, 10.42, 21.75], [10.05, 0.56, 21.75], [6.07, 6.05, 22.2], [8.74, 4.93, 22.2], [8.11, 7.74, 22.3], [5.45, 3.24, 22.3], [9.17, 9.71, 23.24], [6.5, 1.27, 23.24], [6.89, 7.04, 23.46], [9.56, 3.94, 23.46], [5.49, 7.92, 24.24], [8.15, 3.11, 24.27], [10.6, 10.78, 24.5], [7.94, 0.21, 24.5], [7.5, 5.85, 24.61], [10.24, 5.17, 24.52], [8.07, 8.41, 24.65], [5.4, 2.58, 24.75], [9.33, 1.2, 25.93], [6.71, 9.73, 25.86], [9.36, 6.95, 25.79], [6.6, 4.03, 25.96], [7.85, 2.62, 27.09], [10.57, 8.29, 27.08], [8.55, 5.11, 26.83], [6.22, 5.68, 27.79], [5.33, 10.97, 27.37], [7.98, 10.83, 27.43], [10.49, 2.9, 27.44], [7.79, 8.0, 27.24], [9.28, 4.11, 28.14], [6.52, 7.26, 28.47], [6.67, 1.37, 28.35], [9.3, 9.39, 28.38], [8.26, 3.83, 29.57], [0.76, 7.76, 29.61], [10.38, 5.31, 28.73], [7.94, 7.71, 29.64], [4.69, 7.72, 45.19], [6.47, 9.55, 44.27], [4.69, 9.54, 42.11], [6.47, 7.72, 42.12], [4.69, 7.71, 39.97], [6.47, 9.54, 39.11], [4.69, 7.71, 37.15], [6.47, 9.54, 36.29], [4.7, 9.52, 34.11], [6.47, 7.72, 34.08], [4.72, 7.71, 31.84], [6.48, 9.82, 30.98], [8.25, 7.72, 45.19], [10.02, 9.55, 44.27], [8.24, 9.54, 42.11], [10.02, 7.72, 42.12], [8.25, 7.71, 39.97], [10.02, 9.54, 39.11], [8.25, 7.71, 37.15], [10.02, 9.54, 36.29], [8.24, 9.54, 34.11], [10.01, 7.72, 34.1], [8.21, 7.7, 31.84], [9.97, 9.71, 31.08], [1.13, 7.72, 45.19], [2.91, 9.55, 44.27], [1.13, 9.54, 42.11], [2.91, 7.72, 42.12], [1.13, 7.71, 39.97], [2.91, 9.54, 39.11], [1.13, 7.71, 37.15], [2.91, 9.54, 36.29], [1.13, 9.52, 34.12], [2.91, 7.72, 34.09], [1.08, 7.7, 31.86], [2.92, 9.63, 30.99], [4.69, 4.06, 45.19], [6.47, 5.89, 44.27], [4.69, 5.88, 42.11], [6.47, 4.06, 42.12], [4.69, 4.05, 39.97], [6.47, 5.88, 39.11], [4.69, 4.05, 37.15], [6.47, 5.88, 36.29], [4.7, 5.89, 34.1], [6.47, 4.05, 34.09], [4.66, 4.07, 31.86], [6.47, 5.83, 31.09], [8.25, 4.06, 45.19], [10.02, 5.89, 44.27], [8.24, 5.88, 42.11], [10.02, 4.06, 42.12], [8.25, 4.05, 39.97], [10.02, 5.88, 39.11], [8.25, 4.05, 37.15], [10.02, 5.88, 36.29], [8.24, 5.88, 34.1], [10.02, 4.05, 34.11], [8.26, 4.04, 31.85], [10.01, 5.83, 31.27], [1.13, 4.06, 45.19], [2.91, 5.89, 44.27], [1.13, 5.88, 42.11], [2.91, 4.06, 42.12], [1.13, 4.05, 39.97], [2.91, 5.88, 39.11], [1.13, 4.05, 37.15], [2.91, 5.88, 36.29], [1.13, 5.89, 34.12], [2.92, 4.05, 34.11], [1.16, 4.05, 31.96], [2.87, 5.92, 31.27], [4.69, 0.4, 45.19], [6.47, 2.23, 44.27], [4.69, 2.22, 42.11], [6.47, 0.4, 42.12], [4.69, 0.39, 39.97], [6.47, 2.22, 39.11], [4.69, 0.39, 37.15], [6.47, 2.22, 36.29], [4.69, 2.24, 34.13], [6.47, 0.4, 34.17], [4.69, 0.39, 32.06], [6.44, 2.12, 31.06], [8.25, 0.4, 45.19], [10.02, 2.23, 44.27], [8.24, 2.22, 42.11], [10.02, 0.4, 42.12], [8.25, 0.39, 39.97], [10.02, 2.22, 39.11], [8.25, 0.39, 37.15], [10.02, 2.22, 36.29], [8.25, 2.25, 34.12], [10.03, 0.4, 34.17], [8.25, 0.44, 32.04], [10.16, 2.1, 30.95], [1.13, 0.4, 45.19], [2.91, 2.23, 44.27], [1.13, 2.22, 42.11], [2.91, 0.4, 42.12], [1.13, 0.39, 39.97], [2.91, 2.22, 39.11], [1.13, 0.39, 37.15], [2.91, 2.22, 36.29], [1.14, 2.23, 34.13], [2.92, 0.38, 34.17], [1.15, 0.38, 32.07], [2.92, 2.01, 31.1]], "largest_force_eV_per_A": 0.048}, "notes_on_the_results": {"warnings": ["ZrSiS has few states at its Fermi level, which its faces, strain or doping can therefore move, and it's calculated without spin–orbit coupling.", "The joined cell has rearranged, moving an atom of O in Y₂MoO₆ by 1.8 Å, and another search could end elsewhere."]}, "run_times": ["structure search with the learned potential PET-MAD and D3 (324 atoms): 1,124 s on 16 vCPUs (AMD EPYC).", "r²SCAN+rVV10 potentials and edges of a bulk crystal in our DFT code (36 atoms): 29 s on 16 vCPUs (Intel Xeon).", "HSE06 band edges of a bulk crystal in our DFT code (36 atoms): 14 s on 60 vCPUs (AMD EPYC).", "r²SCAN+rVV10 relaxation of a slab in our DFT code, 3 runs (108 to 324 atoms): 74 to 2,889 s each on 16 vCPUs (AMD EPYC, Intel Xeon).", "r²SCAN+rVV10 single point of a slab in our DFT code (324 atoms): 283 s on 60 vCPUs (AMD EPYC).", "r²SCAN+rVV10 single point of a slab in our DFT code, 2 runs (108 to 216 atoms): 52 to 226 s each on 16 vCPUs (AMD EPYC)."]}